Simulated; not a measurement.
{"formula": "InAtBr2", "space_group": "C2/m", "property": "orbital make-up of the electronic states", "method": {"name": "r²SCAN+rVV10, with Löwdin's projections of the states", "program": "our DFT code", "known_error": "In our tests on 61 crystals, our DFT code and VASP agreed within 0.05 eV on a centre and 1 point on a share nine times in ten, but another choice of orbitals often changes a share by 10 to 60% of itself, and typically moves a centre by 0.1 eV, or by 0.3 for an early metal's d and 0.7 for a metal's p."}, "notes": ["Our DFT code projects the states on free atoms' orbitals, made orthogonal by Löwdin's method, and our own script averages over energy, so counts and shares are approximate.", "A shell's centre is the mean energy of the middle 80% of its filled states, over all its element's atoms, and its marks are the means around their 10% and 90% points. Its count includes its share of the bonds, so a formally empty shell has one too.", "Energies are from the valence-band top, and states are counted down to −17 eV. A shell may have gaps between its marks, so its centre is a mean and needn't be a level. Weight in a distant band can pull a mark far out, and the centre too.", "The shares of the highest filled and the lowest empty state are means over any states that are degenerate with them. Those within 0.3 eV can differ, since a flatter band nearby can outweigh that state.", "The rest of the states lies in shells that aren't named, such as most elements' outer s, or in no orbital, as between the atoms.", "These states are calculated without spin–orbit coupling, which would split At 6p, Br 4p and In 5p.", "The remaining notes are on the crystal's structure and ground state.", "Nearly all the compounds of At from which the hull is built are copies of like elements' compounds, so a missing competing phase is likelier than usual.", "Spin–orbit coupling, left out unless a result names it, is strong in At. In our r²SCAN tests it raised four astatides' formation energies by 0.2 eV per At atom, lowered KAtF₄'s by as much, and narrowed the astatides' gaps by up to 0.9 eV.", "The gap of a halide in r²SCAN+rVV10 is typically 25 to 35% too narrow, by our tests.", "With spin–orbit coupling a gap in r²SCAN+rVV10 is usually too narrow, so it needn't be nearer the real one than the gap without."], "structure": {"cell": {"a": 6.785, "b": 12.531, "c": 6.784, "beta": 104.19}, "sites": [["In", "4g", 0, 0.1668, 0], ["At", "4i", 0.2297, 0, 0.2735], ["Br", "8j", 0.2283, 0.3193, 0.2346]], "relaxed_in": "r²SCAN+rVV10", "starting_structure": "a guess, made by putting other elements into another crystal's structure, with its cell estimated from like compounds, by learned potentials and a fit to DFT's volumes"}, "values": {"filled_shells": {"In 5s": {"electrons_per_atom": 1.0, "centre_eV": -5.58, "lower_mark_eV": -11.4, "upper_mark_eV": -4.2}, "In 5p": {"electrons_per_atom": 1.5, "centre_eV": null, "lower_mark_eV": null, "upper_mark_eV": -1.7}, "At 6p": {"electrons_per_atom": 5.1, "centre_eV": -1.11, "lower_mark_eV": -3.5, "upper_mark_eV": -0.2}, "Br 4p": {"electrons_per_atom": 5.3, "centre_eV": -2.06, "lower_mark_eV": -4.2, "upper_mark_eV": -0.8}}, "shares_within_0.3_eV_of_the_valence_band_top_percent": {"At 6p": 79, "Br 4p": 19, "In 5p": 1, "the rest": 1}, "shares_within_0.3_eV_of_the_conduction_band_bottom_percent": {"In 5s": 47, "At 6p": 24, "Br 4p": 22, "In 5p": 1, "the rest": 6}, "shares_of_the_highest_filled_state_percent": {"At 6p": 85, "Br 4p": 13, "In 5p": 1, "the rest": 1}, "shares_of_the_lowest_empty_state_percent": {"In 5s": 52, "Br 4p": 21, "At 6p": 18, "the rest": 9}}, "ground_state": {"method": "r²SCAN+rVV10", "program": "our DFT code", "energy_above_hull_meV_per_atom": 3, "magnetic_order": "none"}, "notes_on_the_results": {"notes": ["Part of In 5p lies far down, among the s bands, which pull its lower mark down to −14.6 eV, and can pull its centre too, which comes out at −5.89 eV, so neither is given as a value."]}, "run_times": {"this_property": ["Our DFT code, r²SCAN+rVV10 single point with density of states (8 atoms, 100 k-points, 900-point k-mesh for the density of states): 63 s on 16 vCPUs (Intel Xeon)."]}}